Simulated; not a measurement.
{"film": "amorphous In–W oxide (In:W = 14:1)", "defect": "an oxygen vacancy", "series": "Oxygen vacancies in amorphous In–W oxide (In:W = 14:1), from site to site", "method": "Plane-wave PAW DFT in our DFT code, at the one k-point (¼, ¼, ¼) and at the film's own fixed lattice. r²SCAN found the structures, with the middle of a smooth cutoff at 330 eV in the searches and then at 540 eV. HSE06, DD-PBE0 and HISS are single points at those structures, at 510 eV. DD-PBE0 has 1/ε∞ = 0.24 of exact exchange, by the film's calculated ε∞, and HISS is a double range-separated hybrid. An even number of electrons was relaxed without spin, and then tested for a lower magnetic state in r²SCAN, but in the hybrids' single points only at saddles with a narrow gap, and where W has about a fifth or more of r²SCAN's highest filled level. \"HSE06, relaxed\" is no single point, but has each structure converged again in HSE06. At each charge DFT relaxed starting structures about the site, and for a full shell that stayed there a learned potential proposed more. The lowest form at the site was taken, which needn't be the lowest in the cell. Where hops were searched, it then settled, step by step, into any lower minimum that it reaches with its electrons kept, either over less than 0.2 eV or, if that minimum is no hop away, by a way no higher than its lowest hop. Values are for the settled form unless they say otherwise. No search was made for single electrons on one or two W ions, which r²SCAN may not hold. A vacancy lies at that O site of the perfect film which is left over when all O are matched to those by the least movement, so it can move while trapped electrons stay on some of the same metals. An ionised one often settles at another site, and its main level then includes that move. Annealing, which wasn't done, would let an ionised one find lower sites and the glass close up further about it, and so raise its levels. Where no other start held two electrons, some moved metals or an O by 1 to 3 Å to make room for them, and how fast such a form arises is unknown. A hop moves an O or H by over 1.5 Å to another site, or changes what an H is bonded to. It keeps any trapped electrons at every minimum and saddle on its way, and in r²SCAN has a barrier back of at least 0.15 eV. Its barrier is r²SCAN's highest saddle over the start, with no zero-point energy or correction for images. Where it has several, those within 0.1 eV of that one were tested too, and some lower ones, as where its prefactor is large. Its rate adds the waiting time over any of them that lengthens the wait by a quarter or more in some method. An untested one may still be the slowest. A rate is along that one way, and counts no time in any minimum but the start. A hop's end may fall further. A single hop may be undone, so these aren't the activation energies of diffusion. Climbing-image nudged elastic bands (NEBs) ran towards the likeliest neighbouring minima. A saddle was sought at each hump, and any that converged was relaxed down both sides, until saddles, or NEBs with no hump, joined the two ends, or a few rounds had run. The lowest hops found are given, with each sort of end in turn. Rates are from harmonic transition-state theory with quantum modes and no thermal expansion, times Skodje and Truhlar's tunnelling factor for a parabolic barrier. A prefactor is one saddle's rate divided by exp(−barrier/kT), so it includes the zero-point energy, which the barrier leaves out. Every method's rate has r²SCAN's prefactor, in which any other mode within 15 cm⁻¹ of zero counts as 15. The modes are the whole cell's, at the lower cutoff. Structures and charges are r²SCAN's. A metal counts as bonded to O and to H within 2.65 and 2.45 Å for In and 2.55 and 2.25 Å for W. A bond to O is broken or made if it passes that by 0.15 Å on both sides. Coordinates are in Å from the O, the vacant site, the H or the middle of two H.", "film's_making": "The film is modelled by 6 cubic and periodic cells of 156 atoms, with no surface and no hydrogen of their own. They're fully oxidised (In at +3, W at +6), so no cation dopes them, and they have no carriers. A learned potential cooled each from a melt, at 30 K/ps from 1,900 to 700 K, at no pressure. Its cations began mixed at random, and cells so small can't show whether they would separate. 1 more of this film's cells was dropped for beginning to crystallise. r²SCAN relaxed the cells to zero pressure, though a cube keeps a shear stress, mostly of 1 to 2 GPa, and aged them: it put a vacancy (neutral, and +2) or a proton at each O, or a hydride beside each metal atom, relaxed, undid that and relaxed again, and kept forms that were over 0.04 eV lower with no O–O or metal–metal bond. A wider search can still find lower ones. A sputtered or ALD film isn't made so, and its structure may differ.", "known_errors": "A random sample of defects was repeated, across some tens of amorphous oxides of In or Sn with various other cations. At the same structures, 55 r²SCAN barriers differed in VASP by 0.04 eV (root mean square; 5% of their mean). Against the RPA at the same structures, 227 barriers differed by 14% of their mean in r²SCAN, 8% in HSE06, 7% in DD-PBE0 and 18% in HISS (root mean squares). On average r²SCAN's were 7% lower, and HISS's 7% higher. The following tests are of the same methods in amorphous In–Ga–Zn oxides, and not in this film. At 34 sites r²SCAN's search was repeated with twice the effort and another seed. Of their 50 lowest barriers, 37 stayed within 0.05 eV. The rest moved by a median of 24%, and three several-fold, mostly as the defect began in another form. At the full cutoff and with opposite finite differences, 12 hops' r²SCAN prefactors moved by 0.08 of a decade (root mean square; 20%), but the harmonic approximation itself wasn't tested. Converged again in cells eight times as large, in r²SCAN at the lower cutoff, 61 barriers moved by 0.10 eV (root mean square; 12% of their mean), and most where the defect rearranges the film widely. Nine more had saddles whose filled level lay over r²SCAN's conduction edge or within 0.3 eV of it, and at least four of those ionised. Even with their electrons kept at the defect, the nine fell by 25% on average (17% in HSE06 at those structures), and two by over 75%. ", "lab_check": "Nothing that this method gives for defects in this film has been checked against measurements. Against six measured amorphous oxides with Sn or Mg, HSE06's gaps were on average 31% too narrow, and HISS's and DD-PBE0's 12 and 15% off (root mean squares). What follows is of the same method in oxides of In, Ga and Zn alone. We found no measured barrier or rate that is known to be this defect's, so these values are unchecked. Models of films' anneals and transistors' drift that were built on like calculations have missed their tests against measurements.", "cell": {"atoms": "In56 W4 O96", "side_Å": 12.72, "film's_density_g/cm³": 7.04}, "site": "cell 6, site 95 (In4), an O that was chosen at random, apart from its cell's others", "charges": [{"charge": "+2", "start": {"vacant_O_site_in_the_perfect_film": {"its_metals_(and_how_many_O_each_has)": "In at 2.12 Å (5 O), In at 2.18 Å (5 O), In at 2.19 Å (6 O), In at 2.49 Å (7 O)", "Bader_charge_e": -1.28, "electron's_potential_energy_over_the_mean_at_O_eV": 0.03}}, "search": "11 relaxations at neighbouring places, 44 NEBs and 52 saddles", "hops": [{"hop": "the vacancy moves", "saddles_on_the_way": 3, "at_the_highest": "a rearrangement on the way", "film's_change": {"furthest_move": "O by 3.23 Å", "move_over_0.5_Å": "9 O and 3 In", "bonds_broken": "13 In–O", "bonds_made": "8 In–O"}, "saddle": {"its_unstable_mode_moves_most": "O", "moving_O's_metals": "In at 1.98 Å (5 O), In at 2.03 Å (6 O)", "atoms_within_3.5_Å_of_the_moving_O_xyz": "O 0.00 0.00 0.00; In -1.26 -1.52 0.09; In 1.88 0.37 0.66; O 0.37 1.98 1.66; O -1.14 -2.07 -1.93; O 0.47 -3.03 0.03; In -1.75 2.21 1.39; O -2.97 -0.84 1.20; In 0.88 -2.51 -2.05; O 2.85 1.62 -0.87; O 3.22 -1.23 0.31", "imaginary_wavenumber_cm⁻¹": 87}, "end": {"metals_about_the_emptied_site": "In4"}, "end_over_the_start_eV": {"r²SCAN": -0.64, "HSE06": -0.5, "DD-PBE0": -0.51, "HISS": -0.32, "HSE06, relaxed": -0.48}, "barrier_eV": {"r²SCAN": 0.6, "HSE06": 0.67, "DD-PBE0": 0.66, "HISS": 0.75, "HSE06, relaxed": 0.67}, "barrier's_range_across_methods": {"eV": 0.15, "percent_of_their_mean": 22}, "zero-point_change_eV": -0.04, "other_saddles_that_slow_it": [{"over_r²SCAN's_highest_eV": {"r²SCAN": -0.05, "HSE06": -0.06, "DD-PBE0": -0.06, "HISS": 0.01}, "imaginary_wavenumber_cm⁻¹": 65, "zero-point_change_eV": -0.04, "prefactor_THz": {"100 °C": 11.0, "250 °C": 9.0, "400 °C": 8.3}}], "rates": {"100 °C": {"prefactor_THz": 19.0, "log10_of_the_rate_per_second": {"r²SCAN": 5.1, "HSE06": 4.2, "DD-PBE0": 4.2, "HISS": 2.6, "HSE06, relaxed": 4.2}, "range_in_decades": 2.4}, "250 °C": {"prefactor_THz": 16.0, "log10_of_the_rate_per_second": {"r²SCAN": 7.3, "HSE06": 6.6, "DD-PBE0": 6.7, "HISS": 5.5, "HSE06, relaxed": 6.6}, "range_in_decades": 1.8}, "400 °C": {"prefactor_THz": 15.0, "log10_of_the_rate_per_second": {"r²SCAN": 8.5, "HSE06": 8.0, "DD-PBE0": 8.0, "HISS": 7.1, "HSE06, relaxed": 8.0}, "range_in_decades": 1.4}}, "notes": ["Its rates count the other saddle given too, while the barrier and the prefactor beside them are those of r²SCAN's highest alone. A height over it is from single points at both saddles, as the search left them, with spin tested only at a narrow gap. Relaxed HSE06 takes HSE06's."]}, {"hop": "the vacancy moves", "saddles_on_the_way": 6, "at_the_highest": "a rearrangement on the way", "film's_change": {"furthest_move": "O by 2.59 Å", "move_over_0.5_Å": "8 O and 4 In", "bonds_broken": "10 In–O", "bonds_made": "8 In–O"}, "saddle": {"its_unstable_mode_moves_most": "O", "moving_O's_metals": "In at 2.03 Å (6 O), In at 2.14 Å (6 O), In at 2.62 Å (5 O)", "atoms_within_3.5_Å_of_the_moving_O_xyz": "O 0.00 0.00 0.00; In -1.78 -0.73 -0.65; In 1.04 -0.66 -1.75; In 0.57 -2.31 1.08; O -0.43 -2.52 -0.88; O 2.71 -0.26 -0.55; In -1.28 2.30 -0.96; O 0.87 2.76 -0.23; O -0.97 -0.51 -2.87; O -2.93 -0.65 1.12; O -1.85 2.41 1.08; O -0.45 -1.85 2.81; In 2.81 1.81 -0.71; O -2.99 1.01 -1.37", "imaginary_wavenumber_cm⁻¹": 173}, "end": {"metals_about_the_emptied_site": "In3"}, "end_over_the_start_eV": {"r²SCAN": 0.21, "HSE06": 0.39, "DD-PBE0": 0.37, "HISS": 0.6, "HSE06, relaxed": 0.38}, "barrier_eV": {"r²SCAN": 0.77, "HSE06": 0.95, "DD-PBE0": 0.94, "HISS": 1.21, "HSE06, relaxed": 0.95}, "barrier's_range_across_methods": {"eV": 0.44, "percent_of_their_mean": 46}, "zero-point_change_eV": -0.09, "other_saddles_that_slow_it": [{"over_r²SCAN's_highest_eV": {"r²SCAN": -0.11, "HSE06": -0.06, "DD-PBE0": -0.07, "HISS": -0.02}, "imaginary_wavenumber_cm⁻¹": 102, "zero-point_change_eV": -0.11, "prefactor_THz": {"100 °C": 660.0, "250 °C": 440.0, "400 °C": 360.0}}], "rates": {"100 °C": {"prefactor_THz": 280.0, "log10_of_the_rate_per_second": {"r²SCAN": 4.0, "HSE06": 1.6, "DD-PBE0": 1.8, "HISS": -2.0, "HSE06, relaxed": 1.6}, "range_in_decades": 6.0}, "250 °C": {"prefactor_THz": 200.0, "log10_of_the_rate_per_second": {"r²SCAN": 6.8, "HSE06": 5.1, "DD-PBE0": 5.2, "HISS": 2.5, "HSE06, relaxed": 5.1}, "range_in_decades": 4.3}, "400 °C": {"prefactor_THz": 170.0, "log10_of_the_rate_per_second": {"r²SCAN": 8.4, "HSE06": 7.1, "DD-PBE0": 7.2, "HISS": 5.0, "HSE06, relaxed": 7.1}, "range_in_decades": 3.4}}, "notes": ["Its rates count the other saddle given too, while the barrier and the prefactor beside them are those of r²SCAN's highest alone. A height over it is from single points at both saddles, as the search left them, with spin tested only at a narrow gap. Relaxed HSE06 takes HSE06's."]}, {"hop": "the vacancy moves", "saddles_on_the_way": 5, "film's_change": {"furthest_move": "O by 3.50 Å", "move_over_0.5_Å": "11 O and 4 In", "bonds_broken": "16 In–O", "bonds_made": "13 In–O"}, "saddle": {"its_unstable_mode_moves_most": "O", "moving_O's_metals": "In at 2.00 Å (5 O), In at 2.09 Å (5 O), In at 2.61 Å (5 O)", "atoms_within_3.5_Å_of_the_moving_O_xyz": "O 0.00 0.00 0.00; In -1.70 0.18 -1.04; In 0.32 -1.65 1.23; In 0.99 0.90 -2.24; O -0.88 1.66 -2.24; O 2.35 -1.42 1.13; O 0.69 -3.09 -0.29; O -1.13 -1.25 2.70; O 2.60 1.41 -1.20; In -0.04 1.58 2.80; O -3.15 0.80 0.28; O -2.60 -1.99 -0.06; O 1.16 -0.99 -3.05", "imaginary_wavenumber_cm⁻¹": 97}, "end": {"metals_about_the_emptied_site": "In4"}, "end_over_the_start_eV": {"r²SCAN": -1.11, "HSE06": -1.04, "DD-PBE0": -1.06, "HISS": -0.99}, "barrier_eV": {"r²SCAN": 1.06, "HSE06": 0.89, "DD-PBE0": 0.9, "HISS": 0.85, "HSE06, relaxed": 0.89}, "barrier's_range_across_methods": {"eV": 0.21, "percent_of_their_mean": 22}, "zero-point_change_eV": 0.01, "rates": {"100 °C": {"prefactor_THz": 56.0, "log10_of_the_rate_per_second": {"r²SCAN": -0.5, "HSE06": 1.7, "DD-PBE0": 1.6, "HISS": 2.3, "HSE06, relaxed": 1.7}, "range_in_decades": 2.8}, "250 °C": {"prefactor_THz": 67.0, "log10_of_the_rate_per_second": {"r²SCAN": 3.7, "HSE06": 5.2, "DD-PBE0": 5.1, "HISS": 5.6, "HSE06, relaxed": 5.2}, "range_in_decades": 2.0}, "400 °C": {"prefactor_THz": 73.0, "log10_of_the_rate_per_second": {"r²SCAN": 6.0, "HSE06": 7.2, "DD-PBE0": 7.1, "HISS": 7.5, "HSE06, relaxed": 7.2}, "range_in_decades": 1.5}}, "notes": ["At the end, relaxing in HSE06 led to another structure, with a move of 0.9 Å, so that has no value."]}, {"hop": "the vacancy moves", "saddles_on_the_way": 5, "film's_change": {"furthest_move": "O by 3.54 Å", "move_over_0.5_Å": "7 O and 2 In", "bonds_broken": "9 In–O", "bonds_made": "5 In–O"}, "saddle": {"its_unstable_mode_moves_most": "O", "moving_O's_metals": "In at 2.01 Å (5 O), In at 2.03 Å (5 O)", "atoms_within_3.5_Å_of_the_moving_O_xyz": "O 0.00 0.00 0.00; In 0.73 -1.34 1.31; In -1.39 0.95 -1.14; O -0.03 2.37 -1.54; O -2.35 -1.72 0.26; O -0.53 -0.60 2.84; O 1.13 -2.84 -0.13; O -2.82 1.15 0.36; In -2.43 -0.16 2.03; In 1.28 1.27 -2.63; O 2.76 -1.09 1.29; In 0.88 -2.52 -2.20; O -2.67 -0.27 -2.22", "imaginary_wavenumber_cm⁻¹": 144}, "end": {"metals_about_the_emptied_site": "In4"}, "end_over_the_start_eV": {"r²SCAN": -0.21, "HSE06": -0.18, "DD-PBE0": -0.19, "HISS": -0.14}, "barrier_eV": {"r²SCAN": 1.23, "HSE06": 1.32, "DD-PBE0": 1.32, "HISS": 1.44}, "barrier's_range_across_methods": {"eV": 0.21, "percent_of_their_mean": 16}, "zero-point_change_eV": -0.05, "rates": {"100 °C": {"prefactor_THz": 1100.0, "log10_of_the_rate_per_second": {"r²SCAN": -1.6, "HSE06": -2.8, "DD-PBE0": -2.7, "HISS": -4.4}, "range_in_decades": 2.8}, "250 °C": {"prefactor_THz": 970.0, "log10_of_the_rate_per_second": {"r²SCAN": 3.1, "HSE06": 2.2, "DD-PBE0": 2.3, "HISS": 1.1}, "range_in_decades": 2.0}, "400 °C": {"prefactor_THz": 930.0, "log10_of_the_rate_per_second": {"r²SCAN": 5.7, "HSE06": 5.1, "DD-PBE0": 5.1, "HISS": 4.2}, "range_in_decades": 1.6}}, "notes": ["At the saddle, relaxing in HSE06 led to another structure, with a move of 1.2 Å, so that has no value.", "At the end, relaxing in HSE06 led to another structure, with a move of 0.6 Å, so that has no value."]}], "notes": ["The search also has a saddle that r²SCAN converged from a structure to which HSE06 had carried a higher one."]}, {"charge": "0", "start": {"vacant_O_site_in_the_perfect_film": {"its_metals_(and_how_many_O_each_has)": "In at 2.12 Å (5 O), In at 2.18 Å (5 O), In at 2.19 Å (6 O), In at 2.49 Å (7 O)", "Bader_charge_e": -1.28, "electron's_potential_energy_over_the_mean_at_O_eV": 0.03}, "trapped_electrons": {"of_the_highest_filled_level": "In with 4 O has 19% (and gains 0.52 e), In with 4 O has 18% (and gains 0.51 e)", "closest_of_those_metals": "In–In at 2.94 Å, against 3.47 in the perfect film"}}, "search": "12 relaxations at neighbouring places, 18 NEBs and 19 saddles", "ionising": "It can give electrons to the conduction band. In r²SCAN the lowest such way found has its top 0.38 eV over the start. That is only an upper bound, and has no rate, since the band lies well over its true edge at this k-point. That way is lower than any hop that was found at this charge, so in r²SCAN it would probably ionise first.", "hops": [{"hop": "the vacancy moves", "saddles_on_the_way": 2, "film's_change": {"furthest_move": "O by 2.56 Å", "move_over_0.5_Å": "11 O and 5 In", "bonds_broken": "11 In–O", "bonds_made": "8 In–O"}, "saddle": {"its_unstable_mode_moves_most": "O", "moving_O's_metals": "In at 2.02 Å (4 O), In at 2.14 Å (7 O), In at 2.63 Å (4 O)", "atoms_within_3.5_Å_of_the_moving_O_xyz": "O 0.00 0.00 0.00; In 1.45 0.89 1.10; In -1.63 -1.36 0.26; O -2.04 0.05 -1.58; In 1.47 -2.05 -0.75; In -0.30 -0.58 -2.60; O 0.10 -2.55 0.98; O 1.31 -0.19 2.85; In -2.37 2.12 -1.36", "imaginary_wavenumber_cm⁻¹": 182}, "end": {"trapped_electrons": {"of_the_highest_filled_level": "In with 4 O has 21% (and gains 0.63 e), In with 5 O has 16% (and gains 0.48 e)", "closest_of_those_metals": "In–In at 2.92 Å, against 3.56 in the perfect film"}, "metals_about_the_emptied_site": "In4"}, "end_over_the_start_eV": {"r²SCAN": 0.47, "HSE06": 0.46, "DD-PBE0": 0.44, "HISS": 0.39, "HSE06, relaxed": 0.48}, "barrier_eV": {"r²SCAN": 1.96, "HSE06": 2.01, "DD-PBE0": 2.02, "HISS": 2.17, "HSE06, relaxed": 2.01}, "barrier's_range_across_methods": {"eV": 0.21, "percent_of_their_mean": 11}, "zero-point_change_eV": -0.01, "rates": {"100 °C": {"prefactor_THz": 27.0, "log10_of_the_rate_per_second": {"HSE06": -13.7, "DD-PBE0": -13.9, "HISS": -15.9, "HSE06, relaxed": -13.7}, "range_in_decades": 2.3}, "250 °C": {"prefactor_THz": 28.0, "log10_of_the_rate_per_second": {"HSE06": -5.9, "DD-PBE0": -6.0, "HISS": -7.5, "HSE06, relaxed": -5.9}, "range_in_decades": 1.6}, "400 °C": {"prefactor_THz": 29.0, "log10_of_the_rate_per_second": {"HSE06": -1.6, "DD-PBE0": -1.7, "HISS": -2.8, "HSE06, relaxed": -1.6}, "range_in_decades": 1.3}}, "notes": ["At the saddle, in r²SCAN, the highest filled level lies over the conduction edge or within 0.3 eV of it, so in a larger cell the band may take its electrons."]}], "notes": ["The search went on past any minimum in which its electrons stayed on the same two metals, or in the same lone pair of a Sn, Sb or Ge, and counted that as its own site."]}], "note_on_the_runs": "A run of rough relaxations has up to four, with the time of all and the steps of the longest.", "run_times": ["rough r²SCAN relaxations of a search, in our DFT code, 6 runs (155 atoms): 455 to 855 s each on 4 vCPUs (AMD EPYC, Intel Xeon).", "rough r²SCAN bands, with their saddles and descents, in our DFT code, 62 runs (155 atoms): 118 to 6,403 s each on 4 vCPUs (AMD EPYC, Intel Xeon).", "r²SCAN saddle search and single point, in our DFT code, 6 runs (155 atoms): 309 to 1,734 s each on 8 vCPUs (AMD EPYC, Intel Xeon).", "HSE06 saddle search and single point, in our DFT code, 5 runs (155 atoms): 29 to 73 s each on one H100.", "a rough r²SCAN saddle and its descents, in our DFT code (155 atoms): 522 s on 4 vCPUs (AMD EPYC).", "single points in HSE06, DD-PBE0, HISS, with the search for lower states, in our DFT code, 10 runs (155 atoms): 41 to 121 s each on one H100.", "r²SCAN relaxation and single point, in our DFT code, 5 runs (155 atoms): 208 to 499 s each on 8 vCPUs (AMD EPYC, Intel Xeon).", "HSE06 relaxation and single point, in our DFT code, 5 runs (155 atoms): 23 to 36 s each on one H100.", "the whole cell's rough r²SCAN force constants, by finite differences, in our DFT code, 9 runs (155 atoms): 151 to 224 s each on one H100.", "single points in r²SCAN, HSE06, DD-PBE0, HISS, with the search for lower states, in our DFT code, 4 runs (155 atoms): 45 to 48 s each on one H100."]}